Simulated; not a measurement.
{"series": "Adsorption of N2 on monoclinic ZrO₂(-111)", "what_changes": "how the surface is ended", "about": "These values are gathered from the members' own records, and the series may have further members that aren't given here. A pair of members is compared in the methods that have both. The methods disagree on it if two put it in opposite orders, each by more than any stated margin, and it's otherwise too close to tell if one is within that margin. Signs are counted likewise. A percentage is null where the mean size is within the margin. Agreement between methods doesn't show that they're right.", "quantities": [{"quantity": "adsorption energy, in eV", "methods_and_checks": ["Plane-wave PAW DFT, with one adsorbate in a periodic slab's cell. A learned potential proposed the poses, r²SCAN+rVV10 relaxed the best, and the other functionals took its lowest structure, which they relaxed again on metals and left as it was elsewhere, so another form may be lower in them. Each value is for the lowest structure found in which the adsorbate stays whole, counted from the clean slab and the free adsorbate, and is negative for binding. A member that reacted in every start, or in effect in its lowest structure, is missing. Reactions weren't searched for and no barrier was calculated, so a member with no remark on a lower product may be only metastable too. Members can also differ in their cell, as each one's coverage shows, and unlike surfaces in their slab's thickness and in how fully they're ended."], "members": [{"member": "bare monoclinic ZrO₂(-111)", "note": "0.8 per nm²; N bonded to the surface's Zr at 2.58 Å", "r²SCAN+rVV10": -0.37, "rev-vdW-DF2": -0.3, "RPBE-D3": -0.22, "HSE06-D3": -0.35, "ωB97M-V": -0.36}, {"member": "fluorinated monoclinic ZrO₂(-111), with 18.0 F per nm²", "note": "0.8 per nm²; N partly bonded to the surface's Zr at 2.91 Å; counted from a metastable form of the clean slab; its class is unchecked against measurements", "r²SCAN+rVV10": -0.23, "rev-vdW-DF2": -0.15, "RPBE-D3": -0.06, "HSE06-D3": -0.22, "ωB97M-V": -0.24}, {"member": "hydroxylated monoclinic ZrO₂(-111), with 4.5 bridging OH per nm²", "note": "0.8 per nm²; N bonded to the surface's Zr at 2.64 Å; its class is unchecked against measurements", "r²SCAN+rVV10": -0.34, "rev-vdW-DF2": -0.27, "RPBE-D3": -0.2, "HSE06-D3": -0.32, "ωB97M-V": -0.33}], "agreement": {"margin": 0.05, "all methods": {"on_each_member's_sign": {"agree": 3, "disagree": 0}, "on_each_pair's_order": {"agree": 2, "disagree": 0, "too_close_to_tell": 1}}, "rev-vdW-DF2 against r²SCAN+rVV10": {"on_each_member's_sign": {"agree": 3, "disagree": 0}, "on_each_pair's_order": {"agree": 2, "disagree": 0, "too_close_to_tell": 1}, "mean_difference": 0.0733, "mean_absolute_difference_as_percent_of_the_mean_size": 23.4, "mean_absolute_difference_in_changes_between_members_as_percent_of_their_mean_size": 7.1}, "RPBE-D3 against r²SCAN+rVV10": {"on_each_member's_sign": {"agree": 3, "disagree": 0}, "on_each_pair's_order": {"agree": 2, "disagree": 0, "too_close_to_tell": 1}, "mean_difference": 0.153, "mean_absolute_difference_as_percent_of_the_mean_size": 48.9, "mean_absolute_difference_in_changes_between_members_as_percent_of_their_mean_size": 21.4}, "HSE06-D3 against r²SCAN+rVV10": {"on_each_member's_sign": {"agree": 3, "disagree": 0}, "on_each_pair's_order": {"agree": 2, "disagree": 0, "too_close_to_tell": 1}, "mean_difference": 0.0167, "mean_absolute_difference_as_percent_of_the_mean_size": 5.3, "mean_absolute_difference_in_changes_between_members_as_percent_of_their_mean_size": 7.1}, "ωB97M-V against r²SCAN+rVV10": {"on_each_member's_sign": {"agree": 3, "disagree": 0}, "on_each_pair's_order": {"agree": 2, "disagree": 0, "too_close_to_tell": 1}, "mean_difference": 0.00333, "mean_absolute_difference_as_percent_of_the_mean_size": 3.2, "mean_absolute_difference_in_changes_between_members_as_percent_of_their_mean_size": 14.3}}}]}